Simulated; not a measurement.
{"material": "4H SiC(10-10) on Fmmm Cs₂P₃(001)", "family": "junctions of semiconductors and insulators", "design": {"substrate": "Cs2P3", "film": "SiC 4H", "fit": 1}, "method": "One abrupt interface between two stoichiometric slabs in vacuum, at 0 K, with the film strained to the substrate. Indices are on the axes of each space group's standard setting. Each crystal was relaxed beforehand in r²SCAN+rVV10 in VASP. The learned potential PET-MAD ranked its faces and endings, and with D3 chose the arrangement, and but for magnetic metals and some other magnets set the film's thinning and inner displacements and each slab's far face, which DFT holds as they are. r²SCAN+rVV10 in our DFT code (PAW, 480 eV, dipole correction) relaxed up to 6 Å on each side of the interface, and the same atoms of each slab alone, for up to three pairs of endings. The values are those of the pair with the highest work of separation less the cost of its two cuts, which is the potential's less what the bare slabs gain in DFT. Band edges are those of the unstrained bulk crystals in HSE06, plus any spin–orbit shift from r²SCAN in VASP, lined up by the atoms' potentials in each slab's middle, and followed to the interface along any field there.", "check_against_measurements": {"summary": "The valence offsets were compared with published measurements on 103 pairs, whatever face was measured, and the conduction offsets on 40, many of them derived from measured gaps. They were 0.91 and 0.93 eV off (root mean square). Half of the valence offsets were within 0.38 eV, but 19 missed by over 1 eV, and the worst by 3.9 eV. Sorted afterwards, those with a face that is said to be made neutral by a partly filled plane, or with a warning of a field, did no better than predicting no change, and those with a gap of over 6 eV were about 1.2 eV off. The work and the dipole are unchecked. About a fifth of the library was added after this comparison: most of its magnets, ordered alloys and semimetals, every crystal of over 24 atoms, and those with Pr, Nd or a noble gas.", "properties": {"valence offset": {"bar": "missed, with a mean error in a change of 0.92 eV, against a bar of 0.35 and 1.76 for predicting no change", "least_change_taken_as_resolved": "0.95 eV"}, "conduction offset": {"bar": "missed, with a mean error in a change of 0.70 eV, against a bar of 0.35 and 1.42 for predicting no change", "least_change_taken_as_resolved": "0.95 eV"}}}, "known_limit": "Our DFT code often warns that a k-mesh, which is shifted off Γ, lacks the crystal's symmetry. For 107 bulk crystals with that warning, the HSE06 gaps were within 0.1 eV of VASP's. Its effect on the slabs is untested.", "warnings": ["Nothing tests how far the two crystals would react in time, or whether this interface could be grown. Other faces, endings or oxygen contents can give very different values."], "caution": "Some of these results are doubtful; see the notes after them.", "substrate": {"formula": "Cs2P3", "space_group": "Fmmm", "lattice_lengths_A": [9.42, 9.976, 14.971], "face": "(001)", "cells_in_the_ending": 1, "outer_planes_before_relaxing": "Cs, P at 1.6 Å, P₂ at 2.7 Å (the cut goes through a plane of Cs₂, and leaves it partly filled, with Cs)", "on_the_relaxed_bare_face": "each element's outermost atom lies at a depth of 0.0 Å for Cs and 1.2 Å for P", "hse06_gap_eV": 1.39, "r2scan_rvv10_gap_without_spin_orbit_coupling_eV": 1.02, "spin_orbit_coupling_included": true, "bare_ionisation_energy_eV": 1.56, "bare_electron_affinity_eV": 0.17}, "film": {"formula": "SiC", "space_group": "P6_3mc (4H)", "lattice_lengths_A": [3.074, 3.074, 10.063], "face": "(10-10)", "cells_in_the_ending": 1, "outer_planes_before_relaxing": "SiC, Si₂C₂ at 0.9 Å, SiC at 1.8 Å, SiC at 2.7 Å", "on_the_relaxed_bare_face": "each element's outermost atom lies at a depth of 0.0 Å for C and 0.0 Å for Si", "note": "The lattice lengths are the unstrained crystal's, and the bare levels the strained film's.", "hse06_gap_eV": 3.14, "r2scan_rvv10_gap_without_spin_orbit_coupling_eV": 2.57, "spin_orbit_coupling_included": false, "bare_ionisation_energy_eV": 6.4, "bare_electron_affinity_eV": 3.26}, "fit": "3 cells of SiC(10-10) on 2 of Cs₂P₃(001), with [1-210] along [100], in 94.0 Å² and 228 atoms; the film is strained by +2.1% and −0.9% in the plane and −0.3% along its normal", "values": {"valence_offset_eV": -1.74, "conduction_offset_eV": 0.01, "work_of_separation_J_per_m2": 0.49, "shortest_distance_across_A": 3.16, "interface_dipole_eV": 3.11, "alignment": "between types I and II, as the two conduction edges are nearly level"}, "standard_errors": {}, "definitions": {"valence_offset_eV": "The film's valence edge less the substrate's.", "conduction_offset_eV": "The film's conduction edge less the substrate's.", "work_of_separation_J_per_m2": "The energy to part the interface into two relaxed slabs, with the film still strained.", "shortest_distance_across_A": "The shortest distance between an atom of the substrate and one of the film.", "interface_dipole_eV": "How far joining raises the film's levels against the substrate's, from where a common vacuum level puts them."}, "search": ["the learned potential PET-MAD, with D3's dispersion, relaxed 32 placings, and has a work of separation of 0.64 J/m² for this one", "Cs₂P₃ ends, before relaxing and in one cell of its face, in Cs, P at 1.6 Å, P₂ at 2.7 Å (the cut goes through a plane of Cs₂, and leaves it partly filled, with Cs)", "SiC ends, before relaxing and in one cell of its face, in SiC, Si₂C₂ at 0.9 Å, SiC at 1.8 Å, SiC at 2.7 Å"], "other_endings": [], "bonding": "shortest distance across 3.16 Å (C–Cs, the film's atom first); contacts within 1.17 times their covalent radii and 0.7 Å of both atoms' shortest: C–Cs 5.3 per nm² at 3.16–3.69 Å, Si–Cs 4.3 per nm² at 3.51–3.91 Å", "structure": {"cell_A": [[-6.468, 6.849, 0.0], [-7.253, -6.849, 0.0], [0.0, 0.0, 56.0]], "symbols": "Cs P P P Cs Cs P P P Cs Cs P P P Cs Cs P P P Cs Cs P P P Cs Cs P P P Cs Cs P P P Cs Cs P P P Cs Cs P P P Cs Cs P P P Cs Cs P P P Cs Cs P P P Cs Si C Si Si C C Si C Si C Si Si C C Si C Si C Si Si C C Si C Si C Si Si C C Si C Si C Si Si C C Si C Si C Si Si C C Si C Si C Si Si C C Si C Si C Si Si C C Si C Si C Si Si C C Si C Si C Si Si C C Si C Si C Si Si C C Si C Si C Si Si C C Si C Si C Si Si C C Si C Si C Si Si C C Si C Si C Si Si C C Si C Si C Si Si C C Si C Si C Si Si C C Si C Si C Si Si C C Si C Si C Si Si C C Si C Si C Si Si C C Si C Si C Si Si C C Si C", "substrate_atoms": 60, "positions_from_the_learned_potential_A": [[-6.66, 3.43, 6.92], [-10.49, -3.42, 8.3], [-4.51, 4.76, 9.38], [-9.22, -4.76, 9.38], [-8.43, -1.41, 10.46], [-5.29, 1.41, 10.46], [-9.2, -4.75, 11.52], [-4.53, 4.75, 11.52], [-10.49, -3.42, 12.61], [-3.43, 0.0, 14.2], [-6.66, 3.42, 14.2], [-6.86, 0.0, 15.78], [-8.52, -5.5, 16.87], [-12.45, -1.35, 16.87], [-4.77, 1.97, 17.94], [-8.95, -1.97, 17.94], [-12.45, -1.35, 19.01], [-8.52, -5.5, 19.01], [-13.72, 0.0, 20.1], [-7.06, -3.42, 21.68], [-10.29, 0.0, 21.68], [-10.49, -3.42, 23.27], [-11.7, -2.04, 24.35], [-9.18, -4.72, 24.36], [-8.4, -1.45, 25.88], [-5.39, 1.4, 25.31], [-2.09, 2.0, 26.48], [-4.59, 4.66, 26.48], [-3.4, 3.28, 27.56], [-3.44, -0.0, 29.49], [-7.06, -3.42, 6.92], [-3.63, -3.42, 8.3], [-4.9, -2.09, 9.38], [-8.82, 2.09, 9.38], [-1.57, -1.41, 10.46], [-12.16, 1.41, 10.46], [-8.8, 2.1, 11.52], [-4.92, -2.1, 11.52], [-3.63, -3.42, 12.61], [-10.29, 0.0, 14.2], [-7.06, -3.42, 14.2], [-7.25, -6.85, 15.78], [-8.13, 1.35, 16.87], [-5.59, -1.35, 16.87], [-5.16, -4.88, 17.94], [-2.09, -1.97, 17.94], [-5.59, -1.35, 19.01], [-8.13, 1.35, 19.01], [-6.86, 0.0, 20.1], [-6.66, 3.42, 21.68], [-3.43, 0.0, 21.68], [-10.09, 3.42, 23.27], [-4.94, -2.14, 24.37], [-8.89, 2.05, 24.38], [-1.48, -1.39, 25.36], [-5.74, -5.4, 25.82], [-8.77, 2.18, 26.51], [-4.8, -2.01, 26.5], [-3.53, -3.31, 27.58], [-6.66, 3.41, 29.41], [-4.09, -0.46, 49.03], [-5.34, -1.63, 49.08], [-6.97, -1.01, 48.49], [-3.24, 2.51, 48.21], [-8.27, -2.24, 48.26], [-4.56, 1.26, 48.49], [-7.6, -3.76, 47.54], [-1.74, 1.77, 47.47], [-2.97, -1.56, 46.55], [-4.31, -2.82, 46.57], [-5.83, -2.09, 45.72], [-2.19, 1.34, 45.67], [-7.2, -3.39, 45.69], [-3.56, 0.05, 45.74], [-8.7, -2.65, 44.84], [-2.83, 2.89, 44.84], [-4.02, -0.38, 43.93], [-5.39, -1.68, 43.92], [-6.91, -0.95, 43.05], [-3.28, 2.47, 43.06], [-8.28, -2.24, 43.05], [-4.65, 1.18, 43.05], [-7.65, -3.81, 42.18], [-1.76, 1.75, 42.19], [-2.94, -1.52, 41.27], [-4.31, -2.82, 41.26], [-5.83, -2.09, 40.39], [-2.21, 1.33, 40.41], [-7.2, -3.38, 40.4], [-3.57, 0.04, 40.4], [-8.72, -2.67, 39.52], [-2.84, 2.89, 39.53], [-4.02, -0.38, 38.62], [-5.39, -1.68, 38.61], [-6.91, -0.95, 37.74], [-3.28, 2.47, 37.75], [-8.28, -2.24, 37.74], [-4.65, 1.18, 37.74], [-7.65, -3.81, 36.87], [-1.76, 1.75, 36.88], [-2.92, -1.51, 35.96], [-4.31, -2.82, 35.96], [-5.82, -2.09, 35.12], [-2.21, 1.33, 35.08], [-7.19, -3.37, 35.06], [-3.57, 0.04, 35.11], [-8.75, -2.7, 34.25], [-2.84, 2.89, 34.21], [-3.97, -0.34, 33.26], [-5.37, -1.66, 33.32], [-4.69, -3.19, 32.51], [-1.18, 0.12, 32.35], [-6.05, -4.47, 32.33], [-2.51, -1.12, 32.48], [-7.74, -3.91, 31.79], [-1.74, 1.77, 31.68], [-6.25, 1.83, 49.03], [-7.5, 0.65, 49.08], [-9.13, 1.27, 48.49], [-5.4, 4.79, 48.21], [-10.43, 0.04, 48.26], [-6.72, 3.55, 48.49], [-9.75, -1.48, 47.54], [-3.89, 4.05, 47.47], [-5.13, 0.73, 46.55], [-6.46, -0.53, 46.57], [-7.99, 0.19, 45.72], [-4.35, 3.62, 45.67], [-9.35, -1.1, 45.69], [-5.71, 2.34, 45.74], [-10.86, -0.36, 44.84], [-4.99, 5.18, 44.84], [-6.18, 1.9, 43.93], [-7.55, 0.61, 43.92], [-9.07, 1.33, 43.05], [-5.44, 4.75, 43.06], [-10.43, 0.04, 43.05], [-6.81, 3.46, 43.05], [-9.8, -1.53, 42.18], [-3.92, 4.03, 42.19], [-5.1, 0.76, 41.27], [-6.47, -0.54, 41.26], [-7.99, 0.19, 40.39], [-4.36, 3.61, 40.41], [-9.35, -1.1, 40.4], [-5.73, 2.32, 40.4], [-10.88, -0.38, 39.52], [-5.0, 5.17, 39.53], [-6.18, 1.9, 38.62], [-7.55, 0.61, 38.61], [-9.07, 1.33, 37.74], [-5.44, 4.75, 37.75], [-10.43, 0.04, 37.74], [-6.81, 3.46, 37.74], [-9.8, -1.53, 36.87], [-3.92, 4.03, 36.88], [-5.08, 0.78, 35.95], [-6.46, -0.53, 35.96], [-7.98, 0.2, 35.11], [-4.36, 3.61, 35.09], [-9.34, -1.09, 35.07], [-5.72, 2.32, 35.1], [-10.9, -0.4, 34.24], [-4.99, 5.18, 34.24], [-6.13, 1.92, 33.25], [-7.53, 0.63, 33.32], [-6.87, -0.92, 32.58], [-3.35, 2.41, 32.34], [-8.21, -2.18, 32.31], [-4.66, 1.16, 32.46], [-9.91, -1.62, 31.79], [-3.9, 4.05, 31.68], [-8.41, 4.11, 49.03], [-9.65, 2.94, 49.08], [-4.81, -3.29, 48.49], [-1.08, 0.23, 48.21], [-6.12, -4.52, 48.26], [-2.4, -1.02, 48.49], [-11.91, 0.81, 47.54], [-6.05, 6.34, 47.47], [-7.28, 3.01, 46.55], [-8.62, 1.75, 46.57], [-10.14, 2.47, 45.72], [-6.51, 5.9, 45.67], [-11.51, 1.18, 45.69], [-7.87, 4.62, 45.74], [-6.55, -4.93, 44.84], [-0.68, 0.61, 44.84], [-8.33, 4.18, 43.93], [-9.7, 2.89, 43.92], [-4.75, -3.24, 43.05], [-1.13, 0.19, 43.06], [-6.12, -4.53, 43.05], [-2.49, -1.1, 43.05], [-11.96, 0.76, 42.18], [-6.08, 6.31, 42.19], [-7.25, 3.04, 41.27], [-8.63, 1.75, 41.26], [-10.14, 2.47, 40.39], [-6.52, 5.9, 40.41], [-11.51, 1.18, 40.4], [-7.88, 4.61, 40.4], [-6.57, -4.95, 39.52], [-0.69, 0.61, 39.53], [-8.33, 4.18, 38.62], [-9.7, 2.89, 38.61], [-4.75, -3.24, 37.74], [-1.13, 0.19, 37.75], [-6.12, -4.53, 37.74], [-2.49, -1.1, 37.74], [-11.96, 0.76, 36.87], [-6.08, 6.31, 36.88], [-7.23, 3.06, 35.95], [-8.62, 1.75, 35.95], [-10.13, 2.48, 35.11], [-6.52, 5.9, 35.09], [-11.5, 1.19, 35.07], [-7.89, 4.61, 35.11], [-6.6, -4.97, 34.25], [-0.69, 0.61, 34.22], [-8.3, 4.22, 33.26], [-9.68, 2.9, 33.33], [-9.0, 1.4, 32.45], [-5.49, 4.71, 32.39], [-10.36, 0.1, 32.34], [-6.81, 3.45, 32.54], [-12.06, 0.65, 31.79], [-6.05, 6.33, 31.67]], "relaxed_positions_A": [[-6.66, 3.43, 6.92], [-10.49, -3.42, 8.3], [-4.51, 4.76, 9.38], [-9.22, -4.76, 9.38], [-8.43, -1.41, 10.46], [-5.29, 1.41, 10.46], [-9.2, -4.75, 11.52], [-4.53, 4.75, 11.52], [-10.49, -3.42, 12.61], [-3.43, 0.0, 14.2], [-6.66, 3.42, 14.2], [-6.86, 0.0, 15.78], [-8.52, -5.5, 16.87], [-12.45, -1.35, 16.87], [-4.77, 1.97, 17.94], [-8.95, -1.97, 17.94], [-12.45, -1.35, 19.01], [-8.52, -5.5, 19.01], [-13.72, 0.0, 20.1], [-7.06, -3.42, 21.68], [-10.29, 0.0, 21.68], [-10.49, -3.42, 23.27], [-11.71, -2.03, 24.38], [-9.16, -4.74, 24.37], [-8.42, -1.48, 25.82], [-5.38, 1.41, 25.27], [-2.11, 1.94, 26.48], [-4.63, 4.63, 26.49], [-3.38, 3.28, 27.58], [-3.44, 0.03, 29.38], [-7.06, -3.42, 6.92], [-3.63, -3.42, 8.3], [-4.9, -2.09, 9.38], [-8.82, 2.09, 9.38], [-1.57, -1.41, 10.46], [-12.16, 1.41, 10.46], [-8.8, 2.1, 11.52], [-4.92, -2.1, 11.52], [-3.63, -3.42, 12.61], [-10.29, 0.0, 14.2], [-7.06, -3.42, 14.2], [-7.25, -6.85, 15.78], [-8.13, 1.35, 16.87], [-5.59, -1.35, 16.87], [-5.16, -4.88, 17.94], [-2.09, -1.97, 17.94], [-5.59, -1.35, 19.01], [-8.13, 1.35, 19.01], [-6.86, 0.0, 20.1], [-6.66, 3.42, 21.68], [-3.43, 0.0, 21.68], [-10.09, 3.42, 23.27], [-4.96, -2.13, 24.38], [-8.88, 2.03, 24.39], [-1.48, -1.4, 25.28], [-5.71, -5.38, 25.88], [-8.7, 2.22, 26.5], [-4.75, -1.94, 26.49], [-3.47, -3.26, 27.6], [-6.67, 3.42, 29.31], [-4.1, -0.46, 49.0], [-5.34, -1.63, 49.05], [-6.97, -1.01, 48.46], [-3.24, 2.5, 48.18], [-8.27, -2.24, 48.23], [-4.56, 1.26, 48.46], [-7.6, -3.76, 47.51], [-1.74, 1.77, 47.44], [-2.97, -1.56, 46.52], [-4.31, -2.82, 46.54], [-5.83, -2.1, 45.69], [-2.19, 1.33, 45.64], [-7.2, -3.39, 45.66], [-3.56, 0.05, 45.71], [-8.7, -2.65, 44.81], [-2.84, 2.89, 44.81], [-4.02, -0.39, 43.9], [-5.39, -1.68, 43.89], [-6.91, -0.96, 43.01], [-3.28, 2.47, 43.03], [-8.28, -2.25, 43.02], [-4.65, 1.18, 43.02], [-7.65, -3.81, 42.15], [-1.76, 1.74, 42.16], [-2.94, -1.53, 41.24], [-4.31, -2.82, 41.23], [-5.83, -2.1, 40.36], [-2.21, 1.32, 40.38], [-7.2, -3.39, 40.37], [-3.57, 0.04, 40.37], [-8.72, -2.67, 39.49], [-2.84, 2.88, 39.5], [-4.02, -0.39, 38.59], [-5.39, -1.68, 38.58], [-6.91, -0.96, 37.71], [-3.28, 2.47, 37.72], [-8.28, -2.25, 37.71], [-4.65, 1.18, 37.71], [-7.65, -3.81, 36.84], [-1.76, 1.74, 36.85], [-2.93, -1.52, 35.92], [-4.31, -2.82, 35.92], [-5.83, -2.09, 35.09], [-2.21, 1.32, 35.05], [-7.19, -3.38, 35.03], [-3.57, 0.03, 35.06], [-8.75, -2.69, 34.19], [-2.85, 2.88, 34.17], [-3.98, -0.35, 33.22], [-5.37, -1.66, 33.28], [-4.7, -3.22, 32.59], [-1.17, 0.13, 32.32], [-6.03, -4.45, 32.26], [-2.52, -1.12, 32.42], [-7.73, -3.89, 31.71], [-1.72, 1.78, 31.65], [-6.25, 1.82, 49.0], [-7.5, 0.65, 49.05], [-9.13, 1.27, 48.46], [-5.4, 4.79, 48.18], [-10.43, 0.04, 48.23], [-6.72, 3.54, 48.46], [-9.75, -1.48, 47.51], [-3.89, 4.05, 47.44], [-5.13, 0.72, 46.52], [-6.47, -0.54, 46.54], [-7.99, 0.18, 45.69], [-4.35, 3.62, 45.64], [-9.35, -1.11, 45.66], [-5.71, 2.33, 45.71], [-10.86, -0.37, 44.81], [-4.99, 5.17, 44.81], [-6.18, 1.9, 43.9], [-7.55, 0.6, 43.89], [-9.07, 1.33, 43.01], [-5.44, 4.75, 43.03], [-10.43, 0.03, 43.02], [-6.81, 3.46, 43.02], [-9.8, -1.53, 42.15], [-3.92, 4.03, 42.16], [-5.1, 0.75, 41.24], [-6.47, -0.54, 41.23], [-7.99, 0.18, 40.36], [-4.36, 3.61, 40.38], [-9.35, -1.11, 40.37], [-5.73, 2.32, 40.37], [-10.88, -0.39, 39.49], [-5.0, 5.17, 39.5], [-6.18, 1.9, 38.59], [-7.55, 0.6, 38.58], [-9.07, 1.33, 37.71], [-5.44, 4.75, 37.72], [-10.43, 0.03, 37.71], [-6.81, 3.46, 37.71], [-9.8, -1.53, 36.84], [-3.92, 4.03, 36.85], [-5.08, 0.77, 35.92], [-6.47, -0.53, 35.93], [-7.99, 0.2, 35.07], [-4.37, 3.61, 35.05], [-9.35, -1.1, 35.03], [-5.73, 2.32, 35.07], [-10.89, -0.4, 34.17], [-5.0, 5.17, 34.19], [-6.15, 1.92, 33.23], [-7.53, 0.64, 33.3], [-6.88, -0.89, 32.58], [-3.34, 2.42, 32.31], [-8.2, -2.16, 32.26], [-4.68, 1.15, 32.43], [-9.9, -1.59, 31.73], [-3.89, 4.06, 31.65], [-8.41, 4.1, 49.0], [-9.65, 2.93, 49.05], [-4.81, -3.3, 48.46], [-1.09, 0.22, 48.18], [-6.12, -4.53, 48.23], [-2.4, -1.02, 48.46], [-11.91, 0.8, 47.51], [-6.05, 6.33, 47.44], [-7.29, 3.01, 46.52], [-8.62, 1.74, 46.54], [-10.14, 2.47, 45.69], [-6.51, 5.9, 45.64], [-11.51, 1.18, 45.66], [-7.87, 4.61, 45.71], [-6.55, -4.93, 44.81], [-0.68, 0.61, 44.81], [-8.33, 4.18, 43.9], [-9.7, 2.88, 43.89], [-4.76, -3.24, 43.01], [-1.13, 0.18, 43.03], [-6.12, -4.53, 43.02], [-2.5, -1.11, 43.02], [-11.96, 0.75, 42.15], [-6.08, 6.31, 42.16], [-7.26, 3.04, 41.24], [-8.63, 1.74, 41.23], [-10.15, 2.47, 40.36], [-6.52, 5.89, 40.38], [-11.51, 1.18, 40.37], [-7.88, 4.6, 40.37], [-6.57, -4.95, 39.49], [-0.69, 0.6, 39.5], [-8.33, 4.18, 38.59], [-9.7, 2.88, 38.58], [-4.76, -3.24, 37.71], [-1.13, 0.18, 37.72], [-6.12, -4.53, 37.71], [-2.5, -1.11, 37.71], [-11.96, 0.75, 36.84], [-6.08, 6.31, 36.85], [-7.24, 3.05, 35.92], [-8.62, 1.75, 35.93], [-10.13, 2.47, 35.06], [-6.52, 5.88, 35.05], [-11.5, 1.19, 35.03], [-7.89, 4.6, 35.06], [-6.59, -4.98, 34.2], [-0.69, 0.6, 34.18], [-8.3, 4.21, 33.22], [-9.67, 2.9, 33.28], [-8.96, 1.42, 32.29], [-5.48, 4.71, 32.35], [-10.36, 0.1, 32.31], [-6.81, 3.45, 32.48], [-12.03, 0.66, 31.73], [-6.04, 6.34, 31.64]], "largest_force_eV_per_A": 0.06}, "notes_on_the_results": {"warnings": ["Cs₂P₃'s bare levels, and so the dipole, are those of its partly filled plane, and may be far from a real surface's. So may the line-up, where the crystals hardly bond.", "Alone, the slab of SiC has states deep in its gap, as a face that isn't fully reconstructed does. Its bare levels, the dipole and the work may therefore be far from a real surface's, and so may the line-up where the crystals hardly bond.", "The joined cell has next to no gap in r²SCAN, so the offsets depend on how the states there are filled.", "The joined cell has rearranged, moving an atom of Cs in Cs₂P₃ by 5.0 Å, and another search could end elsewhere."]}, "run_times": ["structure search with the learned potential PET-MAD and D3 (228 atoms): 897 s on 16 vCPUs (AMD EPYC).", "r²SCAN+rVV10 potentials and edges of a bulk crystal in our DFT code, 2 runs (8 to 10 atoms): 7 to 9 s each on 16 vCPUs (AMD EPYC).", "HSE06 band edges of a bulk crystal in our DFT code, 2 runs (8 to 10 atoms): 6 to 12 s each on 16 vCPUs (AMD EPYC, Intel Xeon).", "r²SCAN+rVV10 relaxation of a slab in our DFT code, 3 runs (60 to 228 atoms): 41 to 1,087 s each on 16 vCPUs (AMD EPYC).", "r²SCAN+rVV10 single point of a slab in our DFT code, 3 runs (60 to 228 atoms): 26 to 150 s each on 16 vCPUs (AMD EPYC, Intel Xeon)."]}